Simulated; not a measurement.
{"material": "C2/m TaSb₂(20-1) on Fm-3m PbSe(110)", "family": "metals on semiconductors and insulators", "design": {"substrate": "PbSe", "film": "TaSb2", "fit": 1}, "method": "One abrupt interface between two stoichiometric slabs in vacuum, at 0 K, with the film strained to the substrate. Indices are on the axes of each space group's standard setting. Each crystal was relaxed beforehand in r²SCAN+rVV10 in VASP. The learned potential PET-MAD ranked its faces and endings, and with D3 chose the arrangement, and but for magnetic metals and some other magnets set the film's thinning and inner displacements and each slab's far face, which DFT holds as they are. r²SCAN+rVV10 in our DFT code (PAW, 480 eV, dipole correction) relaxed up to 6 Å on each side of the interface, and the same atoms of each slab alone, for up to three pairs of endings. The values are those of the pair with the highest work of separation less the cost of its two cuts, which is the potential's less what the bare slabs gain in DFT. Band edges are those of the unstrained bulk crystals in HSE06, plus any spin–orbit shift, lined up by the atoms' potentials in each slab's middle, and followed to the interface along any field there. The spin–orbit shifts of PbSe are HSE06's own, on that build. They're how far the whole zone's edges move, against the mean potential, when the coupling is turned on.", "check_against_measurements": {"summary": "The barriers were compared with published measurements on 249 pairs, whatever face was measured and with a pair's two barriers related by its measured gap, and were 0.45 eV off for electrons and 0.53 for holes (root mean square), with the largest misses on wide gaps. Their differences between two substrates under one metal beat predicting none, though for electrons only narrowly without the gaps of over 5 eV, but those between two metals on one substrate didn't: they were 0.44 eV off against 0.38, though 70% of those measured at 0.2 eV or more had the right sign. The works were compared with those of 62 pairs, mostly from liquid drops on ceramics or glass and then raised by 28% (the median by which the solid metals' calculated surface energies exceed their liquids' measured surface tensions), and were 0.76 J/m² too high on average, most of all on nitrides, SiC and diamond, and their differences were worse than predicting none (1.04 against 0.54 J/m²). The dipole is unchecked. Where two metals' barriers were calculated to differ by 0.65 eV or more, the measured difference was typically a third of that, so a ranking of metals is the calculation's, and may not hold in real contacts. The 25 electron barriers that were calculated at 0.6 eV or less, with 1.5 eV or more for holes, were 0.5 eV too low on average. About a fifth of the library was added after this comparison: most of its magnets, ordered alloys and semimetals, every crystal of over 24 atoms, and those with Pr, Nd or a noble gas. Eleven electron barriers with those metals, seven of them Cr's, were then 0.77 eV off, or 0.43 without Cr on BN, which was 2.2 eV too low. Three more were stopped unfinished.", "properties": {"electron barrier": {"bar": "missed, with an error in a change of substrate of 0.63 eV, against a bar of 0.40 and 1.31 for predicting no change", "least_change_taken_as_resolved": "0.65 eV"}, "hole barrier": {"bar": "missed, with an error in a change of substrate of 0.80 eV, against a bar of 0.40 and 1.71 for predicting no change", "least_change_taken_as_resolved": "0.8 eV"}}, "failed": {"a barrier's change between two metals on one substrate": "an error of 0.44 eV, against a bar of 0.40 and 0.38 for predicting no change", "work of separation": "an error in a change of 1.04 J/m², against a bar of 0.45 and 0.54 for predicting no change"}}, "known_limit": "Against measurements of liquid metals on crystals with a gap, this method's works of separation did worse than predicting no change. They are those of ideal, clean faces, and can be many times the measured ones, above all on diamond, SiC and nitrides. Our DFT code often warns that a k-mesh, which is shifted off Γ, lacks the crystal's symmetry. For 107 bulk crystals with that warning, the HSE06 gaps were within 0.1 eV of VASP's. Its effect on the slabs is untested.", "warnings": ["Nothing tests how far the two crystals would react in time, or whether this interface could be grown. Other faces, endings or oxygen contents can give very different values."], "caution": "Some of these results are doubtful; see the notes after them.", "substrate": {"formula": "PbSe", "space_group": "Fm-3m", "lattice_lengths_A": [6.145, 6.145, 6.145], "face": "(110)", "cells_in_the_ending": 1, "outer_planes_before_relaxing": "PbSe, PbSe at 2.2 Å", "on_the_relaxed_bare_face": "each element's outermost atom lies at a depth of 0.0 Å for Se and 0.0 Å for Pb", "hse06_gap_eV": 0.15, "r2scan_rvv10_gap_without_spin_orbit_coupling_eV": 0.57, "spin_orbit_coupling_included": true, "bare_ionisation_energy_eV": 4.63, "bare_electron_affinity_eV": 4.47}, "film": {"formula": "TaSb2", "space_group": "C2/m", "lattice_lengths_A": [10.245, 3.672, 8.328], "face": "(20-1)", "cells_in_the_ending": 1, "outer_planes_before_relaxing": "Sb, Sb at 0.3 Å, Ta at 1.0 Å, Ta at 2.1 Å", "on_the_relaxed_bare_face": "each element's outermost atom lies at a depth of 0.0 Å for Sb and 1.1 Å for Ta", "note": "The lattice lengths are the unstrained crystal's, and the bare levels the strained film's.", "bare_work_function_eV": 4.87}, "fit": "5 cells of TaSb₂(20-1) on 5 of PbSe(110), with [1-12] along [1-1-2], in 133.5 Å² and 200 atoms; the film is strained by +1.7% and −1.1% in the plane and +0.1% along its normal", "values": {"electron_barrier_eV": null, "hole_barrier_eV": null, "work_of_separation_J_per_m2": 0.61, "shortest_distance_across_A": 2.72, "interface_dipole_eV": null}, "standard_errors": {"electron_barrier_eV": null, "hole_barrier_eV": null, "interface_dipole_eV": null}, "definitions": {"electron_barrier_eV": "The substrate's conduction edge less the Fermi level.", "hole_barrier_eV": "The Fermi level less the substrate's valence edge.", "work_of_separation_J_per_m2": "The energy to part the interface into two relaxed slabs, with the film still strained.", "shortest_distance_across_A": "The shortest distance between an atom of the substrate and one of the film.", "interface_dipole_eV": "How far joining raises the film's levels against the substrate's, from where a common vacuum level puts them.", "standard_errors": "Rough allowances for tied endings, a field in a slab, charge in r²SCAN's bands or a semimetal's gap on the k-mesh. They aren't statistical, and leave out the method's own error."}, "search": ["the learned potential PET-MAD, with D3's dispersion, relaxed 32 placings, and has a work of separation of 0.65 J/m² for this one", "PbSe ends, before relaxing and in one cell of its face, in PbSe, PbSe at 2.2 Å", "TaSb₂ ends, before relaxing and in one cell of its face, in Sb, Sb at 0.3 Å, Ta at 1.0 Å, Ta at 2.1 Å"], "other_endings": [], "bonding": "shortest distance across 2.72 Å (Sb–Se, the film's atom first); contacts within 1.17 times their covalent radii and 0.7 Å of both atoms' shortest: Sb–Se 0.7 per nm² at 2.72 Å, Ta–Se 1.5 per nm² at 2.80–2.81 Å, Sb–Pb 5.2 per nm² at 3.05–3.30 Å", "structure": {"cell_A": [[4.345, 6.145, 0.0], [-13.036, 12.29, 0.0], [0.0, 0.0, 50.4]], "symbols": "Pb Se Pb Se Pb Se Pb Se Pb Se Pb Se Pb Se Pb Se Pb Se Pb Se Pb Se Pb Se Pb Se Pb Se Pb Se Pb Se Pb Se Pb Se Pb Se Pb Se Pb Se Pb Se Pb Se Pb Se Pb Se Pb Se Pb Se Pb Se Pb Se Pb Se Pb Se Pb Se Pb Se Pb Se Pb Se Pb Se Pb Se Pb Se Pb Se Pb Se Pb Se Pb Se Pb Se Pb Se Pb Se Pb Se Pb Se Pb Se Pb Se Pb Se Pb Se Pb Se Pb Se Pb Se Pb Se Sb Sb Ta Ta Sb Sb Sb Sb Ta Ta Sb Sb Sb Sb Ta Ta Sb Sb Sb Sb Ta Ta Sb Sb Sb Sb Ta Ta Sb Sb Sb Sb Ta Ta Sb Sb Sb Sb Ta Ta Sb Sb Sb Sb Ta Ta Sb Sb Sb Sb Ta Ta Sb Sb Sb Sb Ta Ta Sb Sb Sb Sb Ta Ta Sb Sb Sb Sb Ta Ta Sb Sb Sb Sb Ta Ta Sb Sb Sb Sb Ta Ta Sb Sb Sb Sb Ta Ta Sb Sb", "substrate_atoms": 110, "positions_from_the_learned_potential_A": [[-8.69, 12.49, 6.57], [-8.69, 15.28, 6.53], [-6.52, 15.37, 8.47], [-6.52, 12.28, 8.5], [-8.69, 12.32, 10.88], [-8.69, 15.33, 10.88], [-6.52, 15.36, 12.96], [-6.52, 12.29, 12.96], [-8.69, 12.29, 15.14], [-8.69, 15.36, 15.14], [-6.52, 15.36, 17.31], [-6.52, 12.29, 17.31], [-8.69, 12.29, 19.48], [-8.69, 15.36, 19.48], [-6.52, 15.36, 21.65], [-6.52, 12.29, 21.65], [-8.75, 12.39, 23.82], [-8.69, 15.36, 23.85], [-6.48, 15.38, 25.95], [-6.33, 12.31, 25.99], [-8.65, 12.26, 27.87], [-9.66, 15.17, 28.82], [-4.34, 6.34, 6.57], [-4.35, 9.13, 6.53], [-2.18, 9.23, 8.47], [-2.17, 6.14, 8.5], [-4.34, 6.17, 10.88], [-4.34, 9.18, 10.88], [-2.17, 9.22, 12.96], [-2.17, 6.14, 12.96], [-4.35, 6.14, 15.14], [-4.35, 9.22, 15.14], [-2.17, 9.22, 17.31], [-2.17, 6.14, 17.31], [-4.35, 6.14, 19.48], [-4.35, 9.22, 19.48], [-2.17, 9.22, 21.65], [-2.17, 6.14, 21.65], [-4.3, 6.13, 23.84], [-4.41, 9.24, 23.68], [-2.25, 9.23, 25.92], [-2.16, 6.16, 26.03], [-4.15, 6.1, 28.22], [-4.28, 9.21, 28.01], [-4.34, 12.49, 6.57], [-8.69, 9.13, 6.53], [-6.52, 9.23, 8.47], [-2.17, 12.28, 8.5], [-4.34, 12.32, 10.88], [-8.69, 9.18, 10.88], [-6.52, 9.22, 12.96], [-2.17, 12.29, 12.96], [-4.35, 12.29, 15.14], [-8.69, 9.22, 15.14], [-6.52, 9.22, 17.31], [-6.52, 6.14, 17.31], [-4.35, 12.29, 19.48], [-8.69, 9.22, 19.48], [-6.52, 9.22, 21.65], [-2.17, 12.29, 21.65], [-4.3, 12.3, 23.82], [-8.82, 9.25, 23.88], [-6.43, 9.21, 26.1], [-6.4, 6.17, 26.0], [-4.15, 12.15, 28.07], [-8.61, 9.33, 28.14], [0.0, 0.2, 6.57], [-0.0, 2.99, 6.53], [2.17, 3.08, 8.47], [-10.86, 12.28, 8.5], [0.0, 0.03, 10.88], [0.0, 3.04, 10.88], [2.17, 3.07, 12.96], [-10.86, 12.29, 12.96], [0.0, 0.0, 15.14], [-0.0, 3.07, 15.14], [2.17, 3.07, 17.31], [-10.86, 12.29, 17.31], [-0.0, 0.0, 19.48], [-0.0, 3.07, 19.48], [2.17, 3.07, 21.65], [-10.86, 12.29, 21.65], [4.29, 6.12, 23.88], [0.01, 3.06, 23.71], [1.52, 3.14, 26.69], [-10.96, 12.29, 26.1], [-8.8, 17.99, 28.4], [-0.61, 3.7, 28.72], [0.0, 6.34, 6.57], [-0.0, 9.13, 6.53], [-2.18, 3.08, 8.47], [2.17, 6.14, 8.5], [0.0, 6.17, 10.88], [0.0, 9.18, 10.88], [-2.17, 3.07, 12.96], [2.17, 6.14, 12.96], [-0.0, 6.14, 15.14], [-0.0, 9.22, 15.14], [-2.17, 3.07, 17.31], [2.17, 6.14, 17.31], [-0.0, 6.14, 19.48], [-0.0, 9.22, 19.48], [-2.17, 3.07, 21.65], [2.17, 6.14, 21.65], [0.04, 6.06, 23.86], [0.09, 9.22, 23.78], [-2.29, 3.11, 26.05], [2.17, 6.05, 26.04], [0.12, 6.47, 28.31], [-0.15, 9.38, 27.81], [0.45, 1.51, 43.87], [-9.69, 16.16, 43.62], [2.35, 6.45, 42.76], [-10.53, 14.01, 41.7], [1.5, 4.28, 41.15], [0.05, 0.43, 40.73], [-1.04, 2.78, 38.79], [1.84, 5.06, 38.46], [-0.03, 0.25, 37.82], [1.0, 2.94, 36.68], [-9.56, 16.56, 36.04], [-1.47, 1.64, 35.72], [0.94, 2.8, 33.71], [-9.22, 17.33, 33.32], [-1.54, 1.47, 32.78], [-10.02, 15.2, 31.58], [1.99, 5.53, 30.8], [0.56, 1.58, 30.75], [1.32, 8.88, 43.87], [-0.13, 5.1, 43.62], [-1.12, 7.68, 42.76], [-0.97, 2.95, 41.7], [-1.98, 5.51, 41.15], [0.91, 7.8, 40.73], [-0.17, 10.15, 38.79], [-1.64, 6.29, 38.46], [0.83, 7.62, 37.82], [-2.47, 4.17, 36.68], [0.0, 5.5, 36.04], [-0.6, 9.01, 35.72], [-2.56, 4.0, 33.74], [0.31, 6.25, 33.3], [-0.74, 8.83, 32.78], [-0.52, 4.11, 31.55], [-1.66, 6.68, 30.82], [-3.05, 2.91, 30.76], [-2.16, 10.11, 43.87], [-3.6, 6.33, 43.62], [-4.6, 8.91, 42.76], [-0.1, 10.32, 41.7], [-5.46, 6.74, 41.15], [-2.56, 9.03, 40.73], [-3.65, 11.38, 38.79], [-5.11, 7.52, 38.46], [-2.64, 8.85, 37.82], [-1.6, 11.54, 36.68], [-3.48, 6.73, 36.04], [-4.07, 10.24, 35.72], [-1.7, 11.35, 33.8], [-3.17, 7.5, 33.38], [-4.17, 10.08, 32.78], [-4.05, 5.39, 31.75], [-5.08, 7.96, 30.97], [-2.11, 10.35, 30.66], [-5.63, 11.34, 43.87], [-7.08, 7.55, 43.62], [-8.08, 10.14, 42.76], [-3.57, 11.55, 41.7], [-4.59, 14.11, 41.15], [-6.04, 10.26, 40.73], [-7.12, 12.61, 38.79], [-8.59, 8.75, 38.46], [-6.12, 10.08, 37.82], [-5.08, 12.77, 36.68], [-6.95, 7.95, 36.04], [-7.55, 11.47, 35.72], [-5.16, 12.6, 33.81], [-6.63, 8.72, 33.4], [-7.6, 11.27, 32.83], [-3.14, 12.72, 31.77], [-8.49, 9.1, 30.91], [-5.64, 11.56, 30.71], [-9.11, 12.57, 43.87], [-6.21, 14.93, 43.62], [-11.55, 11.37, 42.76], [-7.05, 12.78, 41.7], [-8.06, 15.34, 41.15], [-9.51, 11.49, 40.73], [-10.6, 13.84, 38.79], [-7.72, 16.12, 38.46], [-9.59, 11.31, 37.82], [-8.56, 14.0, 36.68], [-6.08, 15.33, 36.04], [-11.03, 12.7, 35.72], [-8.63, 13.85, 33.79], [-10.07, 9.97, 33.41], [-11.06, 12.53, 32.86], [-6.61, 13.97, 31.81], [-7.46, 16.53, 30.89], [-9.03, 12.64, 30.84]], "relaxed_positions_A": [[-8.69, 12.49, 6.57], [-8.69, 15.28, 6.53], [-6.52, 15.37, 8.47], [-6.52, 12.28, 8.5], [-8.69, 12.32, 10.88], [-8.69, 15.33, 10.88], [-6.52, 15.36, 12.96], [-6.52, 12.29, 12.96], [-8.69, 12.29, 15.14], [-8.69, 15.36, 15.14], [-6.52, 15.36, 17.31], [-6.52, 12.29, 17.31], [-8.69, 12.29, 19.48], [-8.69, 15.36, 19.48], [-6.52, 15.36, 21.65], [-6.52, 12.29, 21.65], [-8.8, 12.37, 23.8], [-8.69, 15.37, 23.87], [-6.54, 15.39, 25.91], [-6.28, 12.33, 26.01], [-8.7, 12.25, 27.83], [-9.72, 15.08, 28.79], [-4.34, 6.34, 6.57], [-4.35, 9.13, 6.53], [-2.18, 9.23, 8.47], [-2.17, 6.14, 8.5], [-4.34, 6.17, 10.88], [-4.34, 9.18, 10.88], [-2.17, 9.22, 12.96], [-2.17, 6.14, 12.96], [-4.35, 6.14, 15.14], [-4.35, 9.22, 15.14], [-2.17, 9.22, 17.31], [-2.17, 6.14, 17.31], [-4.35, 6.14, 19.48], [-4.35, 9.22, 19.48], [-2.17, 9.22, 21.65], [-2.17, 6.14, 21.65], [-4.3, 6.15, 23.77], [-4.42, 9.24, 23.69], [-2.24, 9.22, 25.9], [-2.14, 6.18, 26.0], [-4.15, 6.11, 28.07], [-4.25, 9.21, 28.0], [-4.34, 12.49, 6.57], [-8.69, 9.13, 6.53], [-6.52, 9.23, 8.47], [-2.17, 12.28, 8.5], [-4.34, 12.32, 10.88], [-8.69, 9.18, 10.88], [-6.52, 9.22, 12.96], [-2.17, 12.29, 12.96], [-4.35, 12.29, 15.14], [-8.69, 9.22, 15.14], [-6.52, 9.22, 17.31], [-6.52, 6.14, 17.31], [-4.35, 12.29, 19.48], [-8.69, 9.22, 19.48], [-6.52, 9.22, 21.65], [-2.17, 12.29, 21.65], [-4.34, 12.31, 23.76], [-8.8, 9.25, 23.9], [-6.41, 9.22, 26.1], [-6.35, 6.2, 26.02], [-4.16, 12.18, 28.01], [-8.62, 9.29, 28.22], [0.0, 0.2, 6.57], [-0.0, 2.99, 6.53], [2.17, 3.08, 8.47], [-10.86, 12.28, 8.5], [0.0, 0.03, 10.88], [0.0, 3.04, 10.88], [2.17, 3.07, 12.96], [-10.86, 12.29, 12.96], [0.0, 0.0, 15.14], [0.0, 3.07, 15.14], [2.17, 3.07, 17.31], [-10.86, 12.29, 17.31], [0.0, 0.0, 19.48], [0.0, 3.07, 19.48], [2.17, 3.07, 21.65], [-10.86, 12.29, 21.65], [4.28, 6.14, 23.86], [-0.01, 3.07, 23.73], [1.43, 3.13, 26.71], [-11.01, 12.32, 26.05], [-8.85, 17.91, 28.38], [-0.65, 3.72, 28.76], [0.0, 6.34, 6.57], [-0.0, 9.13, 6.53], [-2.18, 3.08, 8.47], [2.17, 6.14, 8.5], [0.0, 6.17, 10.88], [0.0, 9.18, 10.88], [-2.17, 3.07, 12.96], [2.17, 6.14, 12.96], [0.0, 6.14, 15.14], [0.0, 9.22, 15.14], [-2.17, 3.07, 17.31], [2.17, 6.14, 17.31], [0.0, 6.14, 19.48], [0.0, 9.22, 19.48], [-2.17, 3.07, 21.65], [2.17, 6.14, 21.65], [0.05, 6.05, 23.8], [0.08, 9.23, 23.79], [-2.32, 3.07, 26.02], [2.15, 6.06, 26.0], [0.1, 6.44, 28.25], [-0.18, 9.35, 27.83], [0.47, 1.5, 43.91], [-9.67, 16.15, 43.67], [2.37, 6.45, 42.8], [-10.51, 14.0, 41.74], [1.51, 4.28, 41.2], [0.06, 0.42, 40.77], [-1.02, 2.77, 38.83], [1.85, 5.06, 38.51], [-0.02, 0.24, 37.87], [1.02, 2.93, 36.72], [-9.54, 16.55, 36.09], [-1.45, 1.63, 35.76], [0.95, 2.79, 33.72], [-9.22, 17.32, 33.32], [-1.52, 1.47, 32.78], [-10.03, 15.2, 31.57], [2.01, 5.53, 30.78], [0.56, 1.55, 30.74], [1.34, 8.88, 43.91], [-0.11, 5.09, 43.67], [-1.11, 7.68, 42.8], [-0.95, 2.94, 41.74], [-1.96, 5.51, 41.2], [0.93, 7.79, 40.77], [-0.16, 10.15, 38.83], [-1.62, 6.29, 38.51], [0.85, 7.62, 37.87], [-2.46, 4.16, 36.72], [0.02, 5.49, 36.09], [-0.58, 9.0, 35.76], [-2.53, 3.99, 33.75], [0.34, 6.26, 33.3], [-0.7, 8.84, 32.82], [-0.48, 4.12, 31.54], [-1.62, 6.7, 30.83], [-3.03, 2.9, 30.77], [-2.14, 10.11, 43.91], [-3.59, 6.32, 43.67], [-4.58, 8.91, 42.8], [-0.08, 10.32, 41.74], [-5.44, 6.74, 41.2], [-2.55, 9.02, 40.77], [-3.63, 11.38, 38.83], [-5.1, 7.51, 38.51], [-2.63, 8.85, 37.87], [-1.59, 11.54, 36.72], [-3.46, 6.72, 36.09], [-4.06, 10.23, 35.76], [-1.69, 11.35, 33.8], [-3.14, 7.49, 33.37], [-4.15, 10.07, 32.79], [-4.01, 5.36, 31.74], [-5.06, 7.93, 30.94], [-2.11, 10.3, 30.72], [-5.62, 11.34, 43.91], [-7.06, 7.55, 43.67], [-8.06, 10.14, 42.8], [-3.56, 11.55, 41.74], [-4.57, 14.11, 41.2], [-6.02, 10.25, 40.77], [-7.11, 12.61, 38.83], [-8.57, 8.74, 38.51], [-6.1, 10.08, 37.87], [-5.06, 12.77, 36.72], [-6.93, 7.95, 36.09], [-7.53, 11.46, 35.76], [-5.15, 12.59, 33.81], [-6.59, 8.71, 33.4], [-7.6, 11.26, 32.85], [-3.12, 12.72, 31.76], [-8.47, 9.12, 30.93], [-5.62, 11.52, 30.75], [-9.09, 12.56, 43.91], [-6.19, 14.92, 43.67], [-11.54, 11.36, 42.8], [-7.03, 12.78, 41.74], [-8.05, 15.34, 41.2], [-9.5, 11.48, 40.77], [-10.58, 13.83, 38.83], [-7.7, 16.12, 38.51], [-9.58, 11.3, 37.87], [-8.54, 13.99, 36.72], [-6.07, 15.32, 36.09], [-11.01, 12.69, 35.76], [-8.63, 13.84, 33.79], [-10.11, 9.96, 33.41], [-11.07, 12.53, 32.86], [-6.6, 13.97, 31.76], [-7.49, 16.52, 30.86], [-9.02, 12.63, 30.84]], "largest_force_eV_per_A": 0.06}, "notes_on_the_results": {"warnings": ["Spin–orbit coupling may close or invert PbSe's gap, so its edges may be out by a few tenths of an eV.", "TaSb₂ has few states at its Fermi level, which its faces, strain or doping can therefore move, and it's calculated without spin–orbit coupling.", "The joined cell has rearranged, moving an atom of Se in PbSe by 1.2 Å, and another search could end elsewhere.", "The comparison with measurements had no search of the whole zone, and took every spin–orbit shift from r²SCAN, so it doesn't test how the edges of PbSe are found here."], "why_null": "Values of electron_barrier_eV, hole_barrier_eV and interface_dipole_eV that aren't known to be sound are left out."}, "run_times": ["structure search with the learned potential PET-MAD and D3 (200 atoms): 172 s on 16 vCPUs (Intel Xeon).", "r²SCAN+rVV10 potentials and edges of a bulk crystal in our DFT code (2 atoms): 4 s on 16 vCPUs (AMD EPYC).", "HSE06 band edges of a bulk crystal in our DFT code (2 atoms): 6 s on 16 vCPUs (AMD EPYC).", "r²SCAN+rVV10 relaxation of a slab in our DFT code, 3 runs (90 to 200 atoms): 115 to 1,142 s each on 16 vCPUs (AMD EPYC).", "r²SCAN+rVV10 single point of a slab in our DFT code (200 atoms): 383 s on 60 vCPUs (AMD EPYC).", "r²SCAN+rVV10 single point of a slab in our DFT code, 2 runs (90 to 110 atoms): 173 to 293 s each on 16 vCPUs (AMD EPYC).", "HSE06 band edges of PbSe, at listed points and over the zone, in our DFT code (2 atoms): 9 s on 16 vCPUs (Intel Xeon).", "HSE06 band edges of PbSe over the zone, without and with spin–orbit coupling, each started from r²SCAN, in our DFT code (2 atoms): 41 s on 16 vCPUs (Intel Xeon)."]}